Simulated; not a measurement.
{"property": "segregation of a dopant, solute or vacancy to a planar fault", "host": "Cu", "host_structure": "fcc", "fault": "top of the slip by 1/6[1 1 -2] on (1 1 1)", "guest": "Bi on a site of Cu", "series": ["Guests on sites of Cu at the top of the slip by 1/6[1 1 -2] on (1 1 1) in fcc Cu"], "definition": "A segregation energy is that of the cell with the guest at a site, less that with it at the reference, 11.4 Å from the fault's middle. A negative one means that the fault binds the guest. The crystal has slipped by 0.53 of the vector, where its energy is highest, so a negative one lowers the barrier to slip.", "method": "r²SCAN, with plane waves and PAW, in a fixed periodic cell of 132 sites, in which the faults lie 23 Å apart and the guest 8.8 Å from its images. The learned potential PET-MAD, which knows no charge, relaxed 15 starts, with the guest or its neighbours pushed off each site. r²SCAN relaxed every atom, from each ideal site, keeping each start's symmetry, with each atomic plane's centre held sideways. The plane waves faded out smoothly about a cutoff of 450 eV, with Gaussian smearing of 0.2 eV, and energies are taken to zero width. It was relaxed on 4×4×1 k-points, and its energy is on 7×7×2. The DFT code's search for lower electronic states ran on each final structure, on the coarser mesh, and included magnetic ones. PBEsol and RPBE repeated the main sites as single points on r²SCAN's structures, at 360 and 360 eV. The structures were scaled by 0.997 for PBEsol and 1.027 for RPBE, which brings the pure host to that functional's own volume. There is no spin–orbit coupling, and no vibration or temperature. Neighbours are listed out to 3.08 Å, or to 1.22 times the nearest one's distance if that is more.", "known_errors": "These segregation energies haven't been checked against measurements. Wider or longer cells, or denser k-meshes, moved the energies of ten substitutional solutes in nonmagnetic elemental metals by 0.005 eV (5%) on average, and at most by 0.02. Larger cells weren't tried in compounds. A search with three times the starts and no symmetry changed one of 13 cases drawn at random, none of them an interstitial, by over 0.01 eV. That was Ni in TiN, by 0.06, which can leave its site in several directions. A metal's expansion is an estimate, corrected by the finer mesh's stress and a guessed stiffness, and can differ by 0.05 Å from its relaxed structure's.", "segregation_energy_on_the_site_nearest_the_fault's_middle_eV": {"r2SCAN": -0.226, "PBEsol": -0.234, "RPBE": -0.193}, "agreement": "The methods agree on the sign. They span 0.041, or 19% of their mean size.", "sites": [{"height_ang": -1.06, "segregation_energy_eV": {"r2SCAN": -0.226, "PBEsol": -0.234, "RPBE": -0.193}, "r2SCAN": {"without_the_guest": {"neighbours_ang": "2 Cu at 2.471, 9 Cu at 2.529, 1 Cu at 3.018, 1 Cu at 3.081", "bader_charge_e": 0.0}, "neighbours_ang": "2 Cu at 2.623, 2 Cu at 2.628, 4 Cu at 2.661, 3 Cu at 2.703, 1 Cu at 3.032, 1 Cu at 3.103", "move_off_the_site_ang": 0.05, "bader_charge_e": 0.14, "segregation_on_the_coarser_mesh_eV": -0.223}}, {"height_ang": -3.13, "segregation_energy_eV": {"r2SCAN": -0.05, "PBEsol": -0.053, "RPBE": -0.039}, "r2SCAN": {"without_the_guest": {"neighbours_ang": "12 Cu at 2.529", "bader_charge_e": 0.0}, "neighbours_ang": "4 Cu at 2.641, 2 Cu at 2.645, 2 Cu at 2.682, 3 Cu at 2.692, 1 Cu at 2.695", "move_off_the_site_ang": 0.02, "bader_charge_e": 0.14, "segregation_on_the_coarser_mesh_eV": -0.058}}, {"height_ang": -5.19, "segregation_energy_eV": {"r2SCAN": -0.008}, "r2SCAN": {"without_the_guest": {"neighbours_ang": "12 Cu at 2.528", "bader_charge_e": 0.0}, "neighbours_ang": "6 Cu at 2.643, 6 Cu at 2.684", "move_off_the_site_ang": 0.0, "bader_charge_e": 0.14, "segregation_on_the_coarser_mesh_eV": -0.012}}, {"height_ang": -9.32, "segregation_energy_eV": {"r2SCAN": -0.001}, "r2SCAN": {"without_the_guest": {"neighbours_ang": "12 Cu at 2.528", "bader_charge_e": 0.0}, "neighbours_ang": "6 Cu at 2.644, 6 Cu at 2.681", "move_off_the_site_ang": 0.0, "bader_charge_e": 0.14, "segregation_on_the_coarser_mesh_eV": -0.003}}, {"height_ang": -11.39, "role": "the reference", "stands_at_eV": 0.0, "r2SCAN": {"without_the_guest": {"neighbours_ang": "12 Cu at 2.528", "bader_charge_e": 0.0}, "neighbours_ang": "6 Cu at 2.643, 6 Cu at 2.681", "move_off_the_site_ang": 0.0, "bader_charge_e": 0.14}}], "change_in_the_fault's_energy_for_each_percent_of_those_sites_mJ_per_m2": {"about": "It's an estimate for dilute guests spread at random, with no segregation. One part sums the energies on the 6 atomic planes of Cu nearest the fault, and is uncertain by about 0.9, from the reference alone. The other is from the fault's own stress, as each per cent changes the lattice by +0.473%, taken as alike along all axes.", "r2SCAN": -12.5, "its_parts": {"from_the_sites": -16.4, "from_the_lattice": 3.9}}, "relaxation_volume_at_the_reference_from_the_cell's_pressure_r2SCAN_ang3": 16.3, "clean_fault_r2SCAN": {"energy_mJ_per_m2": 187, "expansion_along_the_normal_ang": 0.06, "volume_for_each_site_ang3": 11.46}, "perfect_crystal_r2SCAN": {"space_group": "Fm-3m (225)", "unstrained_cell_to_which_the_indices_refer": {"a_ang": 3.576, "b_ang": 3.576, "c_ang": 3.576, "alpha": 90.0, "beta": 90.0, "gamma": 90.0}, "bulk_modulus_at_fixed_shape_and_sites_GPa": 162}, "structures_r2SCAN": {"about": "The atoms are those nearest the guest, in Å from it, with z along the fault's normal.", "cell_ang": [[7.585, -4.379, 0.0], [0.0, 8.759, 0.0], [-0.594, -0.343, 22.775]], "at_a_height_of_-1.06_ang": ["Bi 0.000 0.000 0.000", "Cu 1.324 -2.265 -0.025", "Cu -1.299 2.279 -0.025", "Cu -0.624 1.179 2.264", "Cu 0.709 -1.130 2.264", "Cu -1.346 -2.292 -0.056", "Cu -2.658 -0.020 -0.056", "Cu 1.345 2.298 -0.059", "Cu 2.662 0.016 -0.059", "Cu -1.318 -0.761 -2.233", "Cu 0.007 1.525 -2.233", "Cu 1.324 -0.756 -2.233", "Cu -1.875 -1.082 2.124", "Cu 1.958 1.131 2.125", "Cu 0.005 -2.911 -2.134", "Cu -2.519 1.460 -2.134", "Cu 2.530 1.461 -2.152", "Cu -0.586 -3.266 2.101", "Cu -3.121 1.126 2.101", "Cu 3.205 -1.073 2.103", "Cu 0.673 3.312 2.103", "Cu -0.599 -0.346 4.221", "Cu -1.867 3.328 2.121", "Cu 1.948 -3.281 2.121", "Cu 0.008 -4.372 -0.047", "Cu -3.782 2.193 -0.047", "Cu 3.790 2.188 -0.064", "Cu -1.255 3.669 -2.136", "Cu 2.550 -2.921 -2.136", "Cu 3.817 -0.741 -2.146"], "at_the_reference": ["Bi 0.000 0.000 0.000", "Cu 1.321 2.289 0.000", "Cu 2.643 0.000 0.000", "Cu -1.321 -2.289 0.000", "Cu -2.643 0.000 0.000", "Cu 1.322 -2.290 0.000", "Cu -1.322 2.290 0.000", "Cu -1.326 -0.766 -2.201", "Cu -1.326 0.766 2.201", "Cu -0.001 1.531 -2.201", "Cu 0.001 -1.531 2.201", "Cu 1.326 -0.766 -2.201", "Cu 1.326 0.766 2.201", "Cu -2.527 -1.459 2.097", "Cu 2.527 1.459 -2.097", "Cu 2.527 -1.459 2.097", "Cu 0.000 -2.918 -2.097", "Cu 0.000 2.918 2.097", "Cu -2.527 1.459 -2.097", "Cu 3.793 2.190 0.000", "Cu 0.000 4.379 0.000", "Cu 3.793 -2.190 0.000", "Cu 3.812 -0.741 -2.096", "Cu -2.548 2.931 2.096", "Cu -1.264 3.672 -2.096", "Cu -1.264 -3.672 2.096", "Cu 1.264 3.672 -2.096", "Cu 1.264 -3.672 2.096", "Cu 2.548 -2.931 -2.096", "Cu -3.812 0.741 2.096"]}, "run_times": ["r²SCAN relaxation of the perfect crystal, in the DFT code (1 atoms): 12 s on 8 vCPUs (AMD EPYC).", "r²SCAN single points of the perfect crystal, in the DFT code (11 atoms): 170 s on 8 vCPUs (AMD EPYC).", "r²SCAN relaxations and single points along a slip, in the DFT code, 2 runs (11 atoms): 108 to 1,056 s each on 16 vCPUs (AMD EPYC).", "a search of a guest's sites and forms on the learned potential PET-MAD (132 atoms): 55 s on 16 vCPUs (Intel Xeon).", "r²SCAN runs of the wide cell without a guest, in the DFT code, 2 runs (132 atoms): 119 to 477 s each on 16 vCPUs (AMD EPYC).", "r²SCAN relaxation and single point of a guest at one site, in the DFT code, 5 runs (132 atoms): 772 to 1,575 s each on 16 vCPUs (AMD EPYC).", "PBEsol search for the perfect crystal's volume, in the DFT code (1 atoms): 4 s on 8 vCPUs (AMD EPYC).", "PBEsol single points on r²SCAN's structures, in the DFT code, 3 runs (132 atoms): 334 to 560 s each on 16 vCPUs (AMD EPYC).", "RPBE search for the perfect crystal's volume, in the DFT code (1 atoms): 6 s on 8 vCPUs (AMD EPYC).", "RPBE single points on r²SCAN's structures, in the DFT code, 3 runs (132 atoms): 280 to 443 s each on 16 vCPUs (AMD EPYC)."]}